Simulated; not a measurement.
{"formula": "CeMn2Al10", "space_group": "Cmcm", "property": "orbital make-up of the electronic states", "method": {"name": "r²SCAN, with Löwdin's projections of the states", "program": "our DFT code", "known_error": "In our tests on 61 crystals, our DFT code and VASP agreed within 0.05 eV on a centre and 1 point on a share nine times in ten, but another choice of orbitals often changes a share by 10 to 60% of itself, and typically moves a centre by 0.1 eV, or by 0.3 for an early metal's d and 0.7 for a metal's p."}, "notes": ["Our DFT code projects the states on free atoms' orbitals, made orthogonal by Löwdin's method, and our own script averages over energy, so counts and shares are approximate.", "A shell's centre is the mean energy of the middle 80% of its filled states, over all its element's atoms, and its marks are the means around their 10% and 90% points. Its count includes its share of the bonds, so a formally empty shell has one too.", "Energies are from the Fermi level, and states are counted down to −12 eV, or −17 for Ce 5d and Al 3p. A shell may have gaps between its marks, so its centre is a mean and needn't be a level. Weight in a distant band can pull a mark far out, and the centre too.", "Densities of states are of both spins, and are converged to about 5%, except beside narrow peaks and in dips. Those at the Fermi level are averaged over about 0.1 eV, so beside a steep edge they take in its tail.", "The rest of the states lies in shells that aren't named, such as most elements' outer s, or in no orbital, as between the atoms. Most metals' empty p shells aren't projected on, so their neighbours' counts and shares take in part of that weight.", "The d shell of Ce is wide enough to take in part of the neighbours' states, so its weight in the filled states and at the Fermi level can be too high.", "These states are calculated without spin–orbit coupling, which would split Ce 4f.", "The remaining notes are on the crystal's structure and ground state.", "r²SCAN leaves the 4f electron of trivalent Ce at the Fermi level, which can make an insulator a metal. A partly filled 4f shell has several states in r²SCAN, and a calculation can end in one that is up to 0.1 eV per atom above the lowest.", "r²SCAN can give a metal moments that are too large, or that the real one lacks, and can choose the wrong order."], "values": {"filled_shells": {"Ce 5d": {"electrons_per_atom": 2.6, "centre_eV": -2.68, "lower_mark_eV": -6.3, "upper_mark_eV": -0.5}, "Ce 4f": {"electrons_per_atom": 1.1, "centre_eV": -0.44, "lower_mark_eV": -1.9, "upper_mark_eV": -0.1}, "Mn 3d": {"electrons_per_atom": 6.0, "centre_eV": -2.15, "lower_mark_eV": -4.0, "upper_mark_eV": -0.6}, "Al 3p": {"electrons_per_atom": 2.1, "centre_eV": -3.89, "lower_mark_eV": -8.1, "upper_mark_eV": -0.9}}, "states_at_the_fermi_level_per_eV_per_atom": 0.52, "mean_states_per_eV_per_atom_in_ranges_from_the_fermi_level": {"−1.5 to 0 eV": 0.53, "−0.3 to 0 eV": 0.58, "0 to 0.3 eV": 0.48, "0 to 1.5 eV": 1.0}, "shares_at_the_fermi_level_percent": {"Ce 4f": 29, "Al 3p": 26, "Mn 3d": 26, "Ce 5d": 7, "the rest": 12}, "states_at_the_fermi_level_per_eV_per_atom_of_its_element": {"Ce 5d": 0.48, "Ce 4f": 1.96, "Mn 3d": 0.88, "Al 3p": 0.18}}, "structure": {"cell": {"a": 9.024, "b": 10.285, "c": 9.126}, "sites": [["Ce", "4c", 0, 0.121, 0.25], ["Mn", "8d", 0.25, 0.25, 0], ["Al", "8e", 0.2289, 0, 0], ["Al", "8f", 0, 0.161, 0.599], ["Al", "8f", 0, 0.3777, 0.0494], ["Al", "8g", 0.1506, 0.6272, 0.25], ["Al", "8g", 0.2328, 0.3636, 0.25]], "relaxed_in": "r²SCAN", "starting_structure": "a guess, made by putting other elements into another crystal's structure, and relaxing or resizing it with learned potentials"}, "ground_state": {"method": "r²SCAN", "program": "our DFT code", "energy_above_hull_meV_per_atom": 0, "magnetic_order": "antiferromagnetic"}, "notes_on_the_results": {"notes": ["Within 1.5 eV of the Fermi level the density of states, per eV and atom and averaged over about 0.1 eV, is highest (1.59) at +1.15 eV. It stays above half of that from +0.38 to +1.48 eV. Within 1.5 eV of the Fermi level it is lowest (0.43) at −1.45 eV."]}, "run_times": {"this_property": ["Our DFT code, r²SCAN single point with density of states (52 atoms, 4×4×4 k-mesh, 448-point k-mesh for the density of states, spin-polarised): 34 min on 16 vCPUs (Intel Xeon)."]}}